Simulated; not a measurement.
{"material": "Immm Ti₃B₄(001) on F-43m ScAuSn(110)", "family": "metals on semiconductors and insulators", "design": {"substrate": "ScAuSn", "film": "Ti3B4", "fit": 1}, "method": "One abrupt interface between two stoichiometric slabs in vacuum, at 0 K, with the film strained to the substrate. Indices are on the axes of each space group's standard setting. Each crystal was relaxed beforehand in r²SCAN+rVV10 in VASP. The learned potential PET-MAD ranked its faces and endings, and with D3 chose the arrangement, and but for magnetic metals and some other magnets set the film's thinning and inner displacements and each slab's far face, which DFT holds as they are. r²SCAN+rVV10 in our DFT code (PAW, 480 eV, dipole correction) relaxed up to 6 Å on each side of the interface, and the same atoms of each slab alone, for up to three pairs of endings. The values are those of the pair with the highest work of separation less the cost of its two cuts, which is the potential's less what the bare slabs gain in DFT. Band edges are those of the unstrained bulk crystals in HSE06, plus any spin–orbit shift from r²SCAN in VASP, lined up by the atoms' potentials in each slab's middle, and followed to the interface along any field there.", "check_against_measurements": {"summary": "The barriers were compared with published measurements on 249 pairs, whatever face was measured and with a pair's two barriers related by its measured gap, and were 0.45 eV off for electrons and 0.53 for holes (root mean square), with the largest misses on wide gaps. Their differences between two substrates under one metal beat predicting none, though for electrons only narrowly without the gaps of over 5 eV, but those between two metals on one substrate didn't: they were 0.44 eV off against 0.38, though 70% of those measured at 0.2 eV or more had the right sign. The works were compared with those of 62 pairs, mostly from liquid drops on ceramics or glass and then raised by 28% (the median by which the solid metals' calculated surface energies exceed their liquids' measured surface tensions), and were 0.76 J/m² too high on average, most of all on nitrides, SiC and diamond, and their differences were worse than predicting none (1.04 against 0.54 J/m²). The dipole is unchecked. Where two metals' barriers were calculated to differ by 0.65 eV or more, the measured difference was typically a third of that, so a ranking of metals is the calculation's, and may not hold in real contacts. The 25 electron barriers that were calculated at 0.6 eV or less, with 1.5 eV or more for holes, were 0.5 eV too low on average. About a fifth of the library was added after this comparison: most of its magnets, ordered alloys and semimetals, every crystal of over 24 atoms, and those with Pr, Nd or a noble gas. Eleven electron barriers with those metals, seven of them Cr's, were then 0.77 eV off, or 0.43 without Cr on BN, which was 2.2 eV too low. Three more were stopped unfinished.", "properties": {"electron barrier": {"bar": "missed, with an error in a change of substrate of 0.63 eV, against a bar of 0.40 and 1.31 for predicting no change", "least_change_taken_as_resolved": "0.65 eV"}, "hole barrier": {"bar": "missed, with an error in a change of substrate of 0.80 eV, against a bar of 0.40 and 1.71 for predicting no change", "least_change_taken_as_resolved": "0.8 eV"}}, "failed": {"a barrier's change between two metals on one substrate": "an error of 0.44 eV, against a bar of 0.40 and 0.38 for predicting no change", "work of separation": "an error in a change of 1.04 J/m², against a bar of 0.45 and 0.54 for predicting no change"}}, "known_limit": "Against measurements of liquid metals on crystals with a gap, this method's works of separation did worse than predicting no change. They are those of ideal, clean faces, and can be many times the measured ones, above all on diamond, SiC and nitrides. Our DFT code often warns that a k-mesh, which is shifted off Γ, lacks the crystal's symmetry. For 107 bulk crystals with that warning, the HSE06 gaps were within 0.1 eV of VASP's. Its effect on the slabs is untested.", "warnings": ["Nothing tests how far the two crystals would react in time, or whether this interface could be grown. Other faces, endings or oxygen contents can give very different values."], "caution": "Some of these results are doubtful; see the notes after them.", "substrate": {"formula": "ScAuSn", "space_group": "F-43m", "lattice_lengths_A": [6.45, 6.45, 6.45], "face": "(110)", "cells_in_the_ending": 1, "outer_planes_before_relaxing": "ScAuSn, ScAuSn at 2.3 Å", "on_the_relaxed_bare_face": "each element's outermost atom lies at a depth of 0.0 Å for Sn, 0.3 Å for Sc and 0.3 Å for Au", "hse06_gap_eV": 0.16, "r2scan_rvv10_gap_without_spin_orbit_coupling_eV": 0.22, "spin_orbit_coupling_included": true, "bare_ionisation_energy_eV": 4.16, "bare_electron_affinity_eV": 4.01}, "film": {"formula": "Ti3B4", "space_group": "Immm", "lattice_lengths_A": [3.033, 3.254, 13.715], "face": "(001)", "cells_in_the_ending": 1, "outer_planes_before_relaxing": "Ti, B at 0.7 Å, B at 1.7 Å, Ti at 2.5 Å", "on_the_relaxed_bare_face": "each element's outermost atom lies at a depth of 0.0 Å for Ti and 0.7 Å for B", "note": "The lattice lengths are the unstrained crystal's, and the bare levels the strained film's.", "bare_work_function_eV": 3.86}, "fit": "6 cells of Ti₃B₄(001) on 2 of ScAuSn(110), with [010] along [001], in 58.8 Å² and 144 atoms; the film is strained by +0.2% and −0.9% in the plane and +0.4% along its normal", "values": {"electron_barrier_eV": 0.29, "hole_barrier_eV": -0.14, "work_of_separation_J_per_m2": 2.53, "shortest_distance_across_A": 2.62, "interface_dipole_eV": -0.44}, "standard_errors": {"electron_barrier_eV": 0.14, "hole_barrier_eV": 0.14, "interface_dipole_eV": 0.14}, "definitions": {"electron_barrier_eV": "The substrate's conduction edge less the Fermi level.", "hole_barrier_eV": "The Fermi level less the substrate's valence edge.", "work_of_separation_J_per_m2": "The energy to part the interface into two relaxed slabs, with the film still strained.", "shortest_distance_across_A": "The shortest distance between an atom of the substrate and one of the film.", "interface_dipole_eV": "How far joining raises the film's levels against the substrate's, from where a common vacuum level puts them.", "standard_errors": "Rough allowances for tied endings, a field in a slab, charge in r²SCAN's bands or a semimetal's gap on the k-mesh. They aren't statistical, and leave out the method's own error."}, "search": ["the learned potential PET-MAD, with D3's dispersion, relaxed 32 placings, and has a work of separation of 3.02 J/m² for this one", "ScAuSn ends, before relaxing and in one cell of its face, in ScAuSn, ScAuSn at 2.3 Å", "Ti₃B₄ ends, before relaxing and in one cell of its face, in Ti, B at 0.7 Å, B at 1.7 Å, Ti at 2.5 Å"], "other_endings": [], "bonding": "shortest distance across 2.62 Å (Ti–Au, the film's atom first); contacts within 1.17 times their covalent radii and 0.7 Å of both atoms' shortest: Ti–Au 3.4 per nm² at 2.62 Å, Ti–Sn 10.2 per nm² at 2.94–3.18 Å, Ti–Sc 6.8 per nm² at 3.12–3.29 Å", "structure": {"cell_A": [[0.0, 6.45, 0.0], [-9.121, 0.0, 0.0], [0.0, 0.0, 50.4]], "symbols": "Sc Au Sn Sc Au Sn Sc Au Sn Sc Au Sn Sc Au Sn Sc Au Sn Sc Au Sn Sc Au Sn Sc Au Sn Sc Au Sn Sc Au Sn Sc Au Sn Sc Au Sn Sc Au Sn Sc Au Sn Sc Au Sn Sc Au Sn Sc Au Sn Sc Au Sn Sc Au Sn Ti B B Ti B B Ti Ti B B Ti B B Ti Ti B B Ti B B Ti Ti B B Ti B B Ti Ti B B Ti B B Ti Ti B B Ti B B Ti Ti B B Ti B B Ti Ti B B Ti B B Ti Ti B B Ti B B Ti Ti B B Ti B B Ti Ti B B Ti B B Ti Ti B B Ti B B Ti", "substrate_atoms": 60, "positions_from_the_learned_potential_A": [[-2.28, 3.28, 8.0], [-4.56, 4.96, 7.95], [-2.29, 0.13, 7.67], [-4.56, 0.0, 10.17], [-2.28, 1.58, 10.19], [-4.56, 3.2, 10.18], [-2.28, 3.22, 12.46], [-4.56, 4.84, 12.46], [-2.28, 0.0, 12.46], [-0.0, 0.0, 14.74], [-2.28, 1.61, 14.74], [-4.56, 3.22, 14.74], [-2.28, 3.22, 17.03], [-0.0, 4.84, 17.03], [-2.28, 0.0, 17.03], [-4.56, 0.0, 19.31], [-2.28, 1.61, 19.31], [-0.0, 3.22, 19.31], [-2.28, 3.22, 21.59], [-4.56, 4.84, 21.59], [-2.28, 0.0, 21.59], [-4.56, 0.0, 23.87], [-2.28, 1.61, 23.87], [-4.56, 3.22, 23.87], [-2.3, 3.24, 26.15], [-4.56, 4.82, 26.19], [-2.31, 0.0, 26.13], [-4.56, 0.07, 28.46], [-2.21, 1.61, 28.37], [-4.56, 3.39, 28.72], [-6.84, 3.28, 8.0], [-0.0, 4.96, 7.95], [-6.85, 0.13, 7.67], [-9.12, 0.0, 10.17], [-6.84, 1.58, 10.19], [-0.0, 3.2, 10.18], [-6.84, 3.22, 12.46], [0.0, 4.84, 12.46], [-6.84, 0.0, 12.46], [-4.56, 0.0, 14.74], [-6.84, 1.61, 14.74], [0.0, 3.22, 14.74], [-6.84, 3.22, 17.03], [-4.56, 4.84, 17.03], [-6.84, 0.0, 17.03], [0.0, 0.0, 19.31], [-6.84, 1.61, 19.31], [-4.56, 3.22, 19.31], [-6.84, 3.22, 21.59], [0.0, 4.84, 21.59], [-6.84, 0.0, 21.59], [0.0, 0.0, 23.87], [-6.84, 1.61, 23.87], [0.0, 3.22, 23.87], [-6.82, 3.23, 26.15], [-0.0, 4.83, 26.09], [-6.82, 0.0, 26.13], [-0.01, 0.02, 28.3], [-6.92, 1.61, 28.37], [-0.0, 3.4, 28.48], [-7.6, 3.33, 42.73], [-9.12, 4.94, 42.06], [-1.52, 1.72, 41.13], [-9.12, 3.33, 40.26], [-1.51, 1.72, 39.36], [-9.12, 1.72, 38.45], [-1.51, 3.33, 37.72], [-9.11, 4.94, 35.95], [-7.59, 3.33, 35.22], [-9.12, 3.32, 34.31], [-7.59, 1.71, 33.42], [-9.12, 3.32, 32.54], [-1.52, 3.33, 31.69], [-9.11, 1.74, 30.83], [-7.6, 0.11, 42.73], [-9.12, 1.72, 42.06], [-1.52, 4.94, 41.13], [-9.12, 0.1, 40.26], [-1.51, 4.94, 39.36], [-9.12, 4.94, 38.45], [-1.51, 0.1, 37.72], [-9.11, 1.72, 35.95], [-7.59, 0.1, 35.21], [-9.12, 0.11, 34.31], [-7.59, 4.94, 33.43], [-9.12, 0.11, 32.53], [-1.5, 0.1, 31.67], [-9.12, 4.9, 30.93], [-1.52, 3.33, 42.73], [-3.04, 4.94, 42.06], [-4.56, 1.72, 41.13], [-3.04, 3.33, 40.26], [-4.56, 1.72, 39.36], [-3.04, 1.72, 38.45], [-4.55, 3.33, 37.72], [-3.03, 4.94, 35.95], [-1.52, 3.33, 35.22], [-3.04, 3.33, 34.31], [-1.52, 1.71, 33.42], [-3.04, 3.34, 32.53], [-4.56, 3.33, 31.68], [-3.01, 1.74, 30.88], [-1.52, 0.11, 42.73], [-3.04, 1.72, 42.06], [-4.56, 4.94, 41.13], [-3.04, 0.1, 40.26], [-4.56, 4.94, 39.36], [-3.04, 4.94, 38.45], [-4.55, 0.1, 37.72], [-3.03, 1.72, 35.95], [-1.52, 0.1, 35.21], [-3.04, 0.1, 34.29], [-1.52, 4.94, 33.42], [-3.04, 0.1, 32.5], [-4.55, 0.1, 31.57], [-2.99, 4.94, 30.83], [-4.56, 3.33, 42.73], [-6.08, 4.94, 42.06], [-7.6, 1.72, 41.13], [-6.08, 3.33, 40.26], [-7.6, 1.72, 39.36], [-6.08, 1.72, 38.45], [-7.59, 3.33, 37.72], [-6.07, 4.94, 35.95], [-4.56, 3.33, 35.22], [-6.07, 3.33, 34.31], [-4.56, 1.71, 33.39], [-6.07, 3.34, 32.53], [-7.59, 3.33, 31.69], [-6.1, 1.74, 30.88], [-4.56, 0.11, 42.73], [-6.08, 1.72, 42.06], [-7.6, 4.94, 41.13], [-6.08, 0.1, 40.26], [-7.6, 4.94, 39.36], [-6.08, 4.94, 38.45], [-7.59, 0.1, 37.72], [-6.07, 1.72, 35.95], [-4.56, 0.1, 35.21], [-6.07, 0.1, 34.29], [-4.56, 4.95, 33.39], [-6.07, 0.1, 32.5], [-7.61, 0.1, 31.67], [-6.11, 4.94, 30.83]], "relaxed_positions_A": [[-2.28, 3.28, 8.0], [-4.56, 4.96, 7.95], [-2.29, 0.13, 7.67], [-4.56, 0.0, 10.17], [-2.28, 1.58, 10.19], [-4.56, 3.2, 10.18], [-2.28, 3.22, 12.46], [-4.56, 4.84, 12.46], [-2.28, 0.0, 12.46], [0.0, 0.0, 14.74], [-2.28, 1.61, 14.74], [-4.56, 3.22, 14.74], [-2.28, 3.22, 17.03], [0.0, 4.84, 17.03], [-2.28, 0.0, 17.03], [-4.56, 0.0, 19.31], [-2.28, 1.61, 19.31], [0.0, 3.22, 19.31], [-2.28, 3.22, 21.59], [-4.56, 4.84, 21.59], [-2.28, 0.0, 21.59], [-4.56, 0.0, 23.87], [-2.28, 1.61, 23.87], [-4.56, 3.22, 23.87], [-2.29, 3.23, 26.16], [-4.56, 4.82, 26.17], [-2.3, 0.01, 26.13], [-4.56, 0.05, 28.48], [-2.22, 1.58, 28.42], [-4.56, 3.38, 28.7], [-6.84, 3.28, 8.0], [-0.0, 4.96, 7.95], [-6.85, 0.13, 7.67], [-9.12, 0.0, 10.17], [-6.84, 1.58, 10.19], [-0.0, 3.2, 10.18], [-6.84, 3.22, 12.46], [0.0, 4.84, 12.46], [-6.84, 0.0, 12.46], [-4.56, 0.0, 14.74], [-6.84, 1.61, 14.74], [0.0, 3.22, 14.74], [-6.84, 3.22, 17.03], [-4.56, 4.84, 17.03], [-6.84, 0.0, 17.03], [0.0, 0.0, 19.31], [-6.84, 1.61, 19.31], [-4.56, 3.22, 19.31], [-6.84, 3.22, 21.59], [0.0, 4.84, 21.59], [-6.84, 0.0, 21.59], [0.0, 0.0, 23.87], [-6.84, 1.61, 23.87], [0.0, 3.22, 23.87], [-6.83, 3.23, 26.16], [-0.0, 4.85, 26.09], [-6.82, 0.01, 26.13], [-0.0, 0.05, 28.29], [-6.91, 1.58, 28.42], [-0.0, 3.38, 28.46], [-7.6, 3.31, 42.78], [-9.12, 4.92, 42.11], [-1.52, 1.7, 41.18], [-9.12, 3.31, 40.31], [-1.52, 1.7, 39.41], [-9.12, 1.7, 38.5], [-1.51, 3.31, 37.77], [-9.12, 4.92, 36.0], [-7.59, 3.31, 35.28], [-9.12, 3.31, 34.36], [-7.59, 1.69, 33.46], [-9.12, 3.3, 32.6], [-1.52, 3.31, 31.73], [-9.11, 1.74, 30.91], [-7.6, 0.09, 42.78], [-9.12, 1.7, 42.11], [-1.52, 4.92, 41.18], [-9.12, 0.08, 40.31], [-1.52, 4.92, 39.41], [-9.12, 4.92, 38.5], [-1.51, 0.08, 37.77], [-9.12, 1.7, 36.0], [-7.59, 0.08, 35.27], [-9.12, 0.09, 34.35], [-7.59, 4.92, 33.47], [-9.12, 0.09, 32.59], [-1.49, 0.07, 31.71], [-9.12, 4.88, 31.0], [-1.52, 3.31, 42.78], [-3.04, 4.92, 42.11], [-4.56, 1.7, 41.18], [-3.04, 3.31, 40.31], [-4.56, 1.7, 39.41], [-3.04, 1.7, 38.5], [-4.55, 3.31, 37.77], [-3.03, 4.92, 36.0], [-1.52, 3.31, 35.28], [-3.04, 3.31, 34.35], [-1.51, 1.69, 33.46], [-3.04, 3.32, 32.58], [-4.55, 3.3, 31.72], [-3.0, 1.72, 30.92], [-1.52, 0.09, 42.78], [-3.04, 1.7, 42.11], [-4.56, 4.92, 41.18], [-3.04, 0.08, 40.31], [-4.56, 4.92, 39.41], [-3.04, 4.92, 38.5], [-4.55, 0.08, 37.77], [-3.03, 1.7, 36.0], [-1.52, 0.08, 35.26], [-3.04, 0.08, 34.33], [-1.52, 4.92, 33.46], [-3.04, 0.08, 32.54], [-4.56, 0.08, 31.59], [-3.01, 4.9, 30.89], [-4.56, 3.31, 42.78], [-6.08, 4.92, 42.11], [-7.6, 1.7, 41.18], [-6.08, 3.31, 40.31], [-7.6, 1.7, 39.41], [-6.08, 1.7, 38.5], [-7.6, 3.31, 37.77], [-6.07, 4.92, 36.0], [-4.55, 3.31, 35.27], [-6.07, 3.31, 34.35], [-4.55, 1.69, 33.44], [-6.07, 3.32, 32.58], [-7.59, 3.31, 31.74], [-6.11, 1.72, 30.92], [-4.56, 0.09, 42.78], [-6.08, 1.7, 42.11], [-7.6, 4.92, 41.18], [-6.08, 0.08, 40.31], [-7.6, 4.92, 39.41], [-6.08, 4.92, 38.5], [-7.6, 0.08, 37.77], [-6.07, 1.7, 36.0], [-4.55, 0.08, 35.26], [-6.07, 0.08, 34.33], [-4.55, 4.92, 33.43], [-6.07, 0.08, 32.54], [-7.62, 0.07, 31.71], [-6.1, 4.9, 30.89]], "largest_force_eV_per_A": 0.02}, "notes_on_the_results": {"warnings": ["A negative barrier's size isn't reliable, since the edges were corrected after the charge had settled, and the k-mesh misses the band's extremum. It means that there is little or no barrier, and that the other is about the gap."]}, "run_times": ["structure search with the learned potential PET-MAD and D3 (144 atoms): 218 s on 16 vCPUs (AMD EPYC).", "r²SCAN+rVV10 potentials and edges of a bulk crystal in our DFT code (3 atoms): 4 s on 16 vCPUs (AMD EPYC).", "HSE06 band edges of a bulk crystal in our DFT code (3 atoms): 10 s on 16 vCPUs (AMD EPYC).", "r²SCAN+rVV10 relaxation of a slab in our DFT code, 3 runs (60 to 144 atoms): 119 to 391 s each on 16 vCPUs (Intel Xeon).", "r²SCAN+rVV10 single point of a slab in our DFT code (144 atoms): 191 s on 60 vCPUs (Intel Xeon).", "r²SCAN+rVV10 single point of a slab in our DFT code, 2 runs (60 to 84 atoms): 79 to 98 s each on 16 vCPUs (AMD EPYC, Intel Xeon)."]}